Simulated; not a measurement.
{"formula": "BaIr4As12", "space_group": "Im-3", "property": "plasma frequency and Fermi velocity", "method": {"name": "r²SCAN", "program": "The DFT code and BoltzTraP2 26.3.1", "known_error": "In our tests on 28 metals, its plasma frequencies missed the measured ones by 13% in the median and were mostly too high, most of all in the magnets Fe and FeSn, at 1.7 and 2.6 times the measured."}, "notes": ["BoltzTraP2 interpolated the bands from 647 irreducible k-points. The sums over the Fermi surface are at 300 K, without spin–orbit coupling. The plasma frequency is Drude's, unscreened. All electrons are taken to have one mean free path λ, which isn't calculated. Correlations that make electrons heavier are left out."], "structure": {"cell": {"a": 8.644}, "sites": [["Ba", "2a", 0, 0, 0], ["Ir", "8c", 0.25, 0.25, 0.25], ["As", "24g", 0, 0.1488, 0.3517]], "relaxed_in": "r²SCAN", "starting_structure": "a guess, made by putting other elements into another crystal's structure, and relaxing or resizing it with learned potentials"}, "values": {"plasma_frequency_eV": 2.29, "rms_fermi_velocity_1e5_m_per_s": 2.74, "resistivity_times_mean_free_path_1e-16_ohm_m2": 28.2}, "ground_state": {"method": "r²SCAN", "program": "dft", "energy_above_hull_meV_per_atom": 71, "magnetic_order": "none"}, "notes_on_the_results": {"notes": ["On their own k-mesh, these sums have 0.51 states per eV and atom at the Fermi level.", "The remaining notes are on the crystal's structure and ground state.", "The ground state's Fermi level lies about 0.4 eV above a gap of about 0.3 eV, with 2 electrons between them for every 17 atoms."]}, "run_times": {"this_property": ["r²SCAN single point with band energies, 9 runs (17 atoms, 6×6×6 k-mesh): from 10 s (bands at 23 k-points) to 86 s (bands at 647 k-points) on 16 vCPUs (Intel Xeon), summing to 5.9 min.", "BoltzTraP2, band interpolation and Boltzmann transport, 5 runs (17 atoms): from 3 s (7 bands, 45 irreducible k-points) to 9 s (7 bands, 647 irreducible k-points) on 4 vCPUs (Intel Xeon), summing to 23 s.", "Together these used 96 vCPU-minutes."]}}